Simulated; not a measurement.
{"property": "nucleation of a metal on a surface: a small cluster, flat against heaped", "metal": "Ag", "atoms": 5, "substrate": "bare MgO(100)", "series": ["Ag clusters on bare MgO(100), by the number of atoms", "Clusters of 5 atoms on bare MgO(100), by the metal", "Clusters of 5 Ag atoms, by the substrate"], "slab": "The slab was cut from the bulk crystal, with 3 planes, of which the lowest is held. Its back is bare and relaxed. Its cell has 96 atoms.", "method": "Plane-wave PAW DFT, with a dipole correction, a 2×2 k-mesh shifted off Γ and 0.03 eV of Gaussian smearing, from which the energies are extrapolated to none. r²SCAN+rVV10 (cutoff 570 eV) chose the structures. PBEsol (510 eV) and rev-vdW-DF2 (510 eV) relaxed those again wherever they give a value, with no wider search. All are on r²SCAN+rVV10's lattice. In the DFT code each final energy had a search for lower electronic states with collinear spins, which doesn't try every magnetic order. There is no spin–orbit, zero-point or thermal term, and no vibrations were calculated. The free atom is in each method's lowest state, which needn't be the real atom's.", "search": "The learned potentials PET-MAD-S v1.6.0 and PET-OMat-S v1.0.0 (with D3) and a third one relaxed 470 random, grown and altered starts, and any that split or came within 4.3 Å of its periodic image was dropped. r²SCAN+rVV10 at 450 eV on a 1×1 k-mesh shifted off Γ began to relax 22 of their low structures, and went on with 8, of which 4 had the full settings. A potential also chose some of the relaxations' steps, but every structure here ends on DFT's own forces (at most 0.06 eV/Å, or 0.08 in the other relaxed methods).", "definitions": "A cluster is heaped if an atom sits on top of others, or stands over 1.2 Å above one and clearly further from the slab, so an upright one counts. Any other is called flat, and can be tilted, puckered or even three-dimensional. Either may be a saddle. One under which a bond of the slab has parted counts apart, as reacted. Reactions, alloying and defects weren't searched for. But for their difference, the energies are of the lower of flat and heaped, and a positive binding is a gain.", "known_errors": "This method missed our own marks against measurements. In r²SCAN+rVV10, dimers' binding on metals had a median error of 47% (0.09 eV; always guessing the measured median gives 34%), too strong in 6 of 14, with the right sign in 10 of 11 changes over 0.1 eV. Lone atoms' binding, nearly all on metals, had a median error of 26% (0.53 eV; always guessing the measured median gives 15%), too strong in 21 of 26, with the right sign in 48 of 62 changes over 0.1 eV. Whether the flat cluster of six is the lower gave the observed wetting in 50 of 59 pairs, and wrongly said 'wets' in 9 and 'does not wet' in 0, while guessing that metals alone are wetted gets 50. No nitride, silica or passivated face was among these. A search of twice the effort from another seed, on 25 random pairs of this sort, ended over 0.1 eV lower for 8 of 129 structures and as much higher for 1 (by at most 1.2 eV, or 11% of that one's binding against free atoms). It found 6 forms that the first hadn't, and missed 3. With a denser mesh (and a metal one layer thicker) or a wider sheet, the binding per atom of 12 clusters of four against free atoms moved by at most 0.09 eV (2%). Heaped less flat moved by at most 0.11 eV (10% of its mean size), but for one case whose new search missed the lowest heap, by 2.0 eV.", "energies_eV": {"heaped less flat, for the whole cluster (positive if flat is lower)": {"r²SCAN+rVV10": 0.1, "PBEsol": -0.07, "rev-vdW-DF2": 0.02}, "binding per atom, against lone adatoms": {"r²SCAN+rVV10": 1.05, "PBEsol": 1.14, "rev-vdW-DF2": 1.01}, "binding of the last atom, against a lone adatom": {"r²SCAN+rVV10": 1.41, "PBEsol": 1.39, "rev-vdW-DF2": 1.19}, "energy per atom over the bulk metal": {"r²SCAN+rVV10": 1.37, "PBEsol": 1.32, "rev-vdW-DF2": 1.19}, "binding per atom, against free atoms": {"r²SCAN+rVV10": 1.81, "PBEsol": 1.77, "rev-vdW-DF2": 1.58}, "binding against two clusters, of 3 and 2 atoms": {"r²SCAN+rVV10": 1.56, "PBEsol": 1.47, "rev-vdW-DF2": 1.24}}, "agreement_on_the_sign": {"heaped less flat, for the whole cluster (positive if flat is lower)": "the methods disagree", "binding per atom, against lone adatoms": "all 3 methods agree"}, "structures_in_r²SCAN+rVV10": {"surface_cell_ang": [[11.87, 0.0], [0.0, 11.87]], "flat": {"shape": "three-dimensional", "raised_atoms": 0, "distances_between_neighbours_ang": [2.68, 2.69, 2.7, 2.7, 2.72, 2.72, 2.75], "each_atom's_nearest_in_the_slab_ang": ["Mg 3.16, Mg 3.17, O 3.18, O 3.21", "Mg 3.40", "O 2.56, Mg 2.88", "O 2.49", "O 2.52"], "heights_over_the_clean_slab's_highest_atom_but_H_ang": [2.78, 3.1, 2.48, 2.41, 2.45], "largest_move_of_a_slab_atom_but_H_ang": 0.08, "bader_charge_e": -0.28, "atoms'_Hirshfeld_moments_muB": [0.2, 0.2, 0.1, 0.1, 0.2], "moment_of_the_cell_muB": 1.0, "highest_filled_and_lowest_empty_level_on_the_mesh_from_the_vacuum_eV": [-4.29, -3.7], "binding_within_the_cluster_lifted_off_and_frozen_eV": 6.9, "binding_of_that_frozen_cluster_to_the_slab_eV": 2.13, "distance_to_its_periodic_image_ang": 7.3, "atoms_from_its_middle_ang": ["Ag 1.93 0.50 0.14", "Ag -0.77 0.43 0.45", "Ag -2.15 -1.79 -0.17", "Ag 0.45 2.72 -0.23", "Ag 0.55 -1.86 -0.19"], "nearest_slab_atoms_ang": ["O 0.48 3.51 -2.60", "O 0.49 -2.46 -2.63", "O -2.51 -2.46 -2.62", "Mg -1.00 -0.92 -2.66", "Mg -1.03 1.99 -2.67", "Mg 1.98 1.99 -2.66", "Mg 1.98 -0.95 -2.67", "O 3.46 0.52 -2.65", "O 0.48 0.52 -2.72", "Mg -3.99 -0.94 -2.68"]}, "heaped": {"shape": "planar", "raised_atoms": 2, "distances_between_neighbours_ang": [2.67, 2.67, 2.69, 2.69, 2.7, 2.7, 2.71], "each_atom's_nearest_in_the_slab_ang": ["O 4.91", "O 2.43", "O 2.39", "O 4.91", "O 2.43"], "heights_over_the_clean_slab's_highest_atom_but_H_ang": [4.71, 2.41, 2.39, 4.71, 2.41], "largest_move_of_a_slab_atom_but_H_ang": 0.04, "bader_charge_e": -0.27, "atoms'_Hirshfeld_moments_muB": [-0.3, -0.1, -0.1, -0.3, -0.1], "moment_of_the_cell_muB": -1.0, "highest_filled_and_lowest_empty_level_on_the_mesh_from_the_vacuum_eV": [-3.77, -3.2], "binding_within_the_cluster_lifted_off_and_frozen_eV": 6.96, "binding_of_that_frozen_cluster_to_the_slab_eV": 1.97, "distance_to_its_periodic_image_ang": 6.5, "atoms_from_its_middle_ang": ["Ag 1.36 -0.04 1.39", "Ag 2.70 0.02 -0.92", "Ag 0.00 0.03 -0.94", "Ag -1.36 -0.03 1.39", "Ag -2.70 0.02 -0.92"], "nearest_slab_atoms_ang": ["O 0.00 0.03 -3.33", "O 2.99 0.03 -3.33", "O -2.99 0.03 -3.33", "Mg 1.49 -1.49 -3.35", "Mg -1.49 -1.49 -3.35", "Mg -1.49 1.55 -3.35", "Mg 1.49 1.55 -3.35", "Mg 4.47 -1.47 -3.37", "Mg -4.47 -1.47 -3.37", "Mg -4.47 1.53 -3.37", "Mg 4.47 1.53 -3.37"]}}, "lone_adatom": {"binding_against_the_free_atom_eV": {"r²SCAN+rVV10": 0.75, "PBEsol": 0.63, "rev-vdW-DF2": 0.57}, "in_r²SCAN+rVV10": {"each_atom's_nearest_in_the_slab_ang": ["O 2.31"], "heights_over_the_clean_slab's_highest_atom_but_H_ang": [2.32], "largest_move_of_a_slab_atom_but_H_ang": 0.03, "bader_charge_e": -0.14, "atoms'_Hirshfeld_moments_muB": [0.7], "moment_of_the_cell_muB": 1.0, "highest_filled_and_lowest_empty_level_on_the_mesh_from_the_vacuum_eV": [-4.2, -3.01]}}, "free_atom's_unpaired_electrons": {"r²SCAN+rVV10": 1.0, "PBEsol": 1.0, "rev-vdW-DF2": 1.0, "HSE06+D3(BJ)": 1.0}, "bulk_metal_cohesive_energy_eV": {"r²SCAN+rVV10": 3.17, "PBEsol": 3.09, "rev-vdW-DF2": 2.77}, "clean_slab_in_r²SCAN+rVV10": {"band_edges_from_the_vacuum_on_a_2x2_mesh_through_Gamma_eV": [-5.46, -1.36]}, "other_runs": "Those of the lone adatom, the clean slab and the other references are in this pair's record of two atoms, and each smaller cluster's in its own.", "run_times": ["relaxations with a learned potential, and not DFT, 5 runs (101 atoms): 1 to 17 s each on one shared H100.", "search for a cluster's structures on the learned potential PET-MAD-S v1.6.0 (101 atoms): 340 s on 8 vCPUs (AMD EPYC).", "search for a cluster's structures on the learned potential PET-OMat-S v1.0.0 (101 atoms): 266 s on 8 vCPUs (AMD EPYC).", "r²SCAN+rVV10 points of a first look at a cluster, in the DFT code, 12 runs (101 atoms): 115 to 209 s each on 8 vCPUs (AMD EPYC, AMD EPYC 9755, Intel Xeon).", "r²SCAN+rVV10 points of a first look at a cluster (first steps chosen on PET-MAD-S v1.6.0, corrected to them), in the DFT code, 6 runs (101 atoms): 147 to 539 s each on 8 vCPUs (AMD EPYC 9755, Intel Xeon).", "r²SCAN+rVV10 points of a first look at a cluster (first steps chosen on PET-OMat-S v1.0.0, corrected to them), in the DFT code, 4 runs (101 atoms): 136 to 160 s each on 8 vCPUs (AMD EPYC).", "r²SCAN+rVV10 points that relax a cluster (first steps chosen on PET-OMat-S v1.0.0, corrected to them), in the DFT code (101 atoms): 133 s on 8 vCPUs (AMD EPYC).", "r²SCAN+rVV10 points that relax a cluster, in the DFT code, 6 runs (101 atoms): 63 to 200 s each on 8 vCPUs (AMD EPYC, AMD EPYC 9755, Intel Xeon).", "r²SCAN+rVV10 points that relax a cluster (first steps chosen on PET-MAD-S v1.6.0, corrected to them), in the DFT code (101 atoms): 122 s on 8 vCPUs (Intel Xeon).", "r²SCAN+rVV10 points that relax a cluster, with the search for lower states (first steps chosen on PET-OMat-S v1.0.0, corrected to them), in the DFT code (101 atoms): 3,406 s on 16 vCPUs (Intel Xeon).", "r²SCAN+rVV10 points that relax a cluster, with the search for lower states, in the DFT code, 2 runs (101 atoms): 1,100 to 2,732 s each on 16 vCPUs (Intel Xeon, Intel Xeon 6975P-C).", "r²SCAN+rVV10 points that relax a cluster, with the search for lower states (first steps chosen on PET-MAD-S v1.6.0, corrected to them), in the DFT code (101 atoms): 535 s on 16 vCPUs (AMD EPYC).", "PBEsol points that relax a cluster, with the search for lower states (first steps chosen on PET-OMat-S v1.0.0, corrected to them), in the DFT code (101 atoms): 372 s on 16 vCPUs (Intel Xeon).", "rev-vdW-DF2 points that relax a cluster, with the search for lower states (first steps chosen on PET-OMat-S v1.0.0, corrected to them), in the DFT code (101 atoms): 431 s on 16 vCPUs (Intel Xeon).", "r²SCAN+rVV10 single points of a cluster lifted off its slab, with the search for lower states, in the DFT code, 2 runs (5 atoms): 184 to 385 s each on 8 vCPUs (Intel Xeon).", "PBEsol points that relax a cluster, with the search for lower states (first steps chosen on PET-MAD-S v1.6.0, corrected to them), in the DFT code (101 atoms): 199 s on 16 vCPUs (AMD EPYC).", "rev-vdW-DF2 points that relax a cluster, with the search for lower states (first steps chosen on PET-MAD-S v1.6.0, corrected to them), in the DFT code (101 atoms): 264 s on 16 vCPUs (Intel Xeon)."]}